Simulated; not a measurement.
{"formula": "La11Mg9Pd4", "space_group": "Cmmm", "property": "orbital make-up of the electronic states", "method": {"name": "r²SCAN, with Löwdin's projections of the states", "program": "our DFT code", "known_error": "In our tests on 61 crystals, our DFT code and VASP agreed within 0.05 eV on a centre and 1 point on a share nine times in ten, but another choice of orbitals often changes a share by 10 to 60% of itself, and typically moves a centre by 0.1 eV, or by 0.3 for an early metal's d and 0.7 for a metal's p."}, "notes": ["Our DFT code projects the states on free atoms' orbitals, made orthogonal by Löwdin's method, and our own script averages over energy, so counts and shares are approximate.", "A shell's centre is the mean energy of the middle 80% of its filled states, over all its element's atoms, and its marks are the means around their 10% and 90% points. Its count includes its share of the bonds, so a formally empty shell has one too.", "Energies are from the Fermi level, and states are counted down to −12 eV, or −17 for La 5d. A shell may have gaps between its marks, so its centre is a mean and needn't be a level. Weight in a distant band can pull a mark far out, and the centre too.", "Densities of states are of both spins, and are converged to about 5%, except beside narrow peaks and in dips. Those at the Fermi level are averaged over about 0.1 eV, so beside a steep edge they take in its tail.", "The rest of the states lies in shells that aren't named, such as most elements' outer s, or in no orbital, as between the atoms. Most metals' empty p shells aren't projected on, so their neighbours' counts and shares take in part of that weight.", "The d shell of La is wide enough to take in part of the neighbours' states, so its weight in the filled states and at the Fermi level can be too high.", "The f shell of La is empty in the free atom, so its count is mixed in from other states, and its weight in the filled states and at the Fermi level depends much on the projection."], "caution": "The crystal's structure or ground state is in some doubt; see the notes after the results.", "structure": {"cell": {"a": 15.319, "b": 23.02, "c": 3.928}, "sites": [["La", "2a", 0, 0, 0], ["La", "4g", 0.3089, 0, 0], ["La", "4i", 0, 0.1582, 0], ["La", "4i", 0, 0.3724, 0], ["La", "8p", 0.2549, 0.3291, 0], ["Mg", "2c", 0.5, 0, 0.5], ["Mg", "8q", 0.1037, 0.2619, 0.5], ["Mg", "8q", 0.1467, 0.0709, 0.5], ["Pd", "8q", 0.1507, 0.3995, 0.5]], "relaxed_in": "r²SCAN", "starting_structure": "a guess, made by putting other elements into a known structure and scaling its cell"}, "values": {"filled_shells": {"La 5d": {"electrons_per_atom": 2.6, "centre_eV": -1.4, "lower_mark_eV": -3.5, "upper_mark_eV": -0.2}, "La 4f": {"electrons_per_atom": 0.1, "centre_eV": -1.3, "lower_mark_eV": -3.5, "upper_mark_eV": -0.1}, "Pd 4d": {"electrons_per_atom": 9.2, "centre_eV": -3.42, "lower_mark_eV": -3.8, "upper_mark_eV": -2.7}}, "states_at_the_fermi_level_per_eV_per_atom": 0.83, "mean_states_per_eV_per_atom_in_ranges_from_the_fermi_level": {"−1.5 to 0 eV": 0.7, "−0.3 to 0 eV": 0.77, "0 to 0.3 eV": 0.88, "0 to 1.5 eV": 0.98}, "shares_at_the_fermi_level_percent": {"La 5d": 70, "La 4f": 6, "Pd 4d": 2, "the rest": 22}, "states_at_the_fermi_level_per_eV_per_atom_of_its_element": {"La 5d": 1.26, "La 4f": 0.11, "Pd 4d": 0.1}}, "ground_state": {"method": "r²SCAN", "program": "our DFT code", "energy_above_hull_meV_per_atom": 1, "magnetic_order": "antiferromagnetic", "kind_of_order_is_decided_in_this_method": false}, "notes_on_the_results": {"notes": ["Within 1.5 eV of the Fermi level the density of states, per eV and atom and averaged over about 0.1 eV, is highest (1.72) at the upper end of that range. Within 1.5 eV of the Fermi level it is lowest (0.23) at −1.45 eV.", "The remaining notes are on the crystal's structure and ground state.", "The magnetic order is undecided, since the lowest states are too close to rank with confidence. DFT often gives a metal weak moments that the real one lacks, so this one's may not be real."]}, "run_times": {"this_property": ["Our DFT code, r²SCAN single point with density of states (48 atoms, 81 k-points, 255-point k-mesh for the density of states, spin-polarised): 24 min on 16 vCPUs (Intel Xeon)."]}}